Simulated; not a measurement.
{"property": "binding of a point defect to a dislocation", "host": "W", "host_structure": "bcc", "dislocation": "1/2⟨111⟩ 71° mixed dislocation", "burgers_vector": "1/2⟨111⟩, 2.73 Å long", "line": "⟨111⟩", "glide_plane": "{110}", "defect": "Y in place of W", "series": ["Substitutes for W, and its vacancy, at the 1/2⟨111⟩ 71° mixed dislocation in W, by defect", "Y in place of W at the dislocations of W, by dislocation", "Substitutional Y at the 1/2⟨111⟩ 71° mixed dislocation in bcc elements, by host"], "definition": "The defect's energy in the perfect crystal less that at its best place found at the core, each over the same cell without it, so that a positive value means attraction. The defect is defined by the atoms added and removed, and may take any shape.", "cell": "A periodic cell of 609 atoms, 8.2 Å long along the line, has two straight dislocations of opposite sign. Each lies 22 Å from the nearest other, and the cell was strained to cancel its mean normal stresses across the line, which leaves shear stresses of up to 0.9 GPa. One dislocation takes the defect.", "method": "Plane-wave PAW DFT in our DFT code, at 0 K, with no vibrations or spin–orbit coupling. Every run has a cutoff of 330 eV (the middle of its fade, and below the program's default for many elements), with our DFT code's larger frozen core for W, and Gaussian smearing of 0.25 eV. PBEsol relaxed the structures, at its own lattice. The values in r²SCAN and RPBE are single points on those, scaled to each one's own volume. Each supercell's energy follows our DFT code's search for lower electronic states, magnetic ones included. The reference is a perfect supercell of 216 atoms with the same length along the line. Forces are under 0.02 eV/Å, with the atoms over 11 Å across the line from the defect held, on a 1×1×2 k-mesh that is shifted by a quarter step. Half-shifted meshes of 2×2×8 and 3×3×8 in the two cells, run from the same moments with no new search, change PBEsol's binding by +0.04 eV, which is added to each method's value. They also decide between places within 0.08 eV.", "search": "At the core the learned potential PET-MAD made 31 relaxations, from unlike sites and from random leaps. DFT relaxed 5 structures: the lowest of those and some sites picked for their strain or bonding. The perfect crystal was searched likewise, with 1 in DFT.", "known_errors": "This kind of calculation narrowly missed its check against measurements. r²SCAN gave 9 of 13 bindings within a factor of 1.5 (median error 18%), while H in Al, N in Fe, O in Ta and Ag in Al were 36 to 70% too weak. Differences between like cases had 13 of 16 signs right, but a median error of 53%, where 50% was allowed. That covers only the hosts Al, Fe, Ni, Cu, Ag, Ta and W. In a test with embedded-atom potentials, this cell bound a vacancy 9% more strongly in W and 9% more strongly in Fe than a cell over twice as wide. In 5 DFT repeats, a line at least half as long again changed the binding by 0.015 eV (3%) on average. In 11 random cases, a search twice as wide and from another seed changed none by over 0.03 eV (3%). On nine bindings in Al, Cu, Mo and W, eight of them in smaller cells, r²SCAN in VASP differed by 0.012 eV (2%) on average, and by at most 0.035 eV (9%). On 27 in Al, Nb and Ta it differed by 0.029 eV (4%) on average, and most for Fe, whose moments differed too: by 0.12 eV (14%) in Ta, and by 0.23 eV in Nb, where our DFT code found no binding. In 58 tests of r²SCAN, PBEsol and RPBE on small cells, these settings gave forces within 0.5% of those at 600 eV with the default cores.", "binding_energy_eV": {"PBEsol": 1.64, "r²SCAN": 1.83, "RPBE": 1.66}, "agreement": "All find attraction. They span 0.19 eV, or 11% of their mean size.", "by_place": {"about": "PBEsol's binding at each unlike place that it relaxed, on the relaxations' mesh, plus the finer meshes' change of the best place's binding. So the other rows can be 0.1 eV off.", "columns": ["x from the core's middle (Å)", "y", "the clean site's volume (% over the crystal's)", "nearest atoms", "binding (eV)"], "rows": [[-1.4, 1.9, 13.0, "14 W at 2.79–3.47 Å", 1.64], [1.4, 1.9, 12.7, "14 W at 2.78–3.47 Å", 1.62], [-16.2, 0.2, -0.1, "14 W at 2.78–3.19 Å", 0.04, "between the dislocations"], [1.1, -0.3, -2.9, "10 W at 2.52–3.13 Å", -0.55], [0.0, -2.7, -5.1, "14 W at 2.66–3.14 Å", -0.55]]}, "structures_in_PBEsol": {"about": "Of the main states. Atoms are given in Å from the guest, with z along the line, and at the core y normal to {110}. The crystal's nearest neighbours are 2.73 Å apart. A Löwdin charge depends on its basis, and suits only a comparison of the two places.", "clean_core": {"atoms_unlike_the_crystal's_by_common_neighbour_analysis_in_2.73_ang_of_line": {"other": 4}}, "at_the_core": {"ang_from_the_core's_middle": 2.3, "side": "away from the extra half-plane (stretched)", "clean_site's_Voronoi_volume_percent_over_the_crystal's": 13.0, "nearest_atoms": "14 W at 2.79–3.47 Å", "ang_off_its_site": 0.25, "host_atoms_that_moved_over_0.3_bonds": 0, "Lowdin_charge_e": -0.3, "moment_added_to_the_cell_muB": 0.0, "atoms": ["Y 0.00 0.00 0.00", "W 0.19 -2.47 -1.26", "W 1.51 2.25 -0.79", "W -0.23 0.06 2.81", "W -0.25 0.00 -2.85", "W -1.45 2.30 0.95", "W 0.16 -2.45 1.53", "W -2.20 -2.21 0.67", "W -3.04 0.15 -1.02", "W -1.43 2.25 -1.81", "W 1.44 2.17 1.99", "W 3.10 0.08 1.22", "W 2.50 -2.31 -0.35", "W 3.10 0.08 -1.52", "W -3.01 0.16 1.73", "W -2.18 -2.19 -2.06"]}, "in_the_perfect_crystal": {"nearest_atoms": "14 W at 2.79–3.18 Å", "ang_off_its_site": 0.0, "host_atoms_that_moved_over_0.3_bonds": 0, "Lowdin_charge_e": -0.44, "moment_added_to_the_cell_muB": 0.0, "atoms": ["Y 0.00 0.00 0.00", "W 0.00 0.00 -2.79", "W 0.00 0.00 2.79", "W 1.32 2.28 -0.93", "W 1.32 -2.28 -0.93", "W -1.32 -2.28 0.93", "W -1.32 2.28 0.93", "W 2.64 0.00 0.93", "W -2.64 0.00 -0.93", "W -1.30 2.25 -1.84", "W 2.60 0.00 -1.84", "W 1.30 -2.25 1.84", "W -2.60 0.00 1.84", "W 1.30 2.25 1.84", "W -1.30 -2.25 -1.84"]}}, "run_times": ["PBEsol relaxation of the host alone in the dipole's cell, with a search for lower electronic states, in our DFT code (609 atoms): 134 s on one H200.", "a search of a defect's sites and shapes, with the learned potential PET-MAD, 2 runs (216 to 609 atoms): 87 to 158 s each on 16 vCPUs (AMD EPYC).", "PBEsol relaxation of the defect in the dipole's cell, with a search for lower electronic states, in our DFT code, 5 runs (609 atoms): 122 to 137 s each on one H100.", "PBEsol single point of the host alone in the dipole's cell, on a finer mesh, in our DFT code (609 atoms): 82 s on one H100.", "PBEsol single point of the defect in the dipole's cell, on a finer mesh, in our DFT code, 2 runs (609 atoms): 84 to 89 s each on one H100.", "r²SCAN single point of the defect in the dipole's cell, with a search for lower electronic states, in our DFT code (609 atoms): 202 s on one H100.", "r²SCAN single point of the host alone in the dipole's cell, with a search for lower electronic states, in our DFT code (609 atoms): 190 s on one H200.", "RPBE single point of the defect in the dipole's cell, with a search for lower electronic states, in our DFT code (609 atoms): 112 s on one H100.", "RPBE single point of the host alone in the dipole's cell, with a search for lower electronic states, in our DFT code (609 atoms): 99 s on one H100.", "PBEsol relaxation of the host alone in the perfect supercell, with a search for lower electronic states, in our DFT code (216 atoms): 1,036 s on 8 vCPUs (AMD EPYC).", "PBEsol relaxation of the defect in the perfect supercell, with a search for lower electronic states, in our DFT code (216 atoms): 1,786 s on 8 vCPUs (Intel Xeon).", "PBEsol single point of the host alone in the perfect supercell, on a finer mesh, in our DFT code (216 atoms): 25 s on one H200.", "PBEsol single point of the defect in the perfect supercell, on a finer mesh, in our DFT code (216 atoms): 24 s on one H100.", "r²SCAN single point of the defect in the perfect supercell, with a search for lower electronic states, in our DFT code (216 atoms): 29 s on one H100.", "r²SCAN single point of the host alone in the perfect supercell, with a search for lower electronic states, in our DFT code (216 atoms): 1,299 s on 8 vCPUs (AMD EPYC).", "RPBE single point of the defect in the perfect supercell, with a search for lower electronic states, in our DFT code (216 atoms): 20 s on one H100.", "RPBE single point of the host alone in the perfect supercell, with a search for lower electronic states, in our DFT code (216 atoms): 767 s on 8 vCPUs (AMD EPYC)."]}